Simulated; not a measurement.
{"series": "Wet etching by F⁻, with 3 further water molecules: Ge(OH)–SiH₃, with SiH₃ or GeH₃ on the centre", "what_changes": "the number of GeH₃ groups on the centre", "about": "These values are gathered from the members' own records, and the series may have further members that aren't given here. A pair of members is compared in the methods that have both. The methods disagree on it if two put it in opposite orders, each by more than any stated margin, and it's otherwise too close to tell if one is within that margin. Signs are counted likewise. A percentage is null where the mean size is within the margin. Agreement between methods doesn't show that they're right.", "quantities": [{"quantity": "the free-energy barrier at 25 °C, in kJ/mol, as the largest rise from the separate reactants, their complex or an intermediate", "methods_and_checks": ["Each cluster is a free molecule, whose name gives the bond that breaks after a dash, or as atoms 1 and 2 of its SMILES, and one step's rate isn't a film's etch rate. The functionals' values are def2-TZVPD single points by PySCF 2.15.1, in SMD water unless another continuum is named, on B3LYP-D4's structures, which a learned potential proposed, and with B3LYP-D4's vibrations. Any CCSD(T) is Psi4 1.11's DLPNO, with MP2's correction to the basis limit and ωB97M-V's solvation. The separate reactants are the cluster alone, and the etchant with its waters, each at 1 mol/L but for water, which is pure. Every method's barrier is along the path whose top is the lowest found by ωB97M-V, though it may start from a minimum beside that path, and every method's highest free energy is on that same path, which needn't be the lowest by the other methods. These calculations missed their check against measurements. ωB97M-V's barriers are 13 kJ/mol (17%) off on average for molecules in water, and order 49 of 53 clearly different pairs rightly, but its differences are about as far off as the measured ones are large. Against films' etch rates it's 27 kJ/mol (30%) off for Si, Ge and their compounds, and 44 (54%) too low for metals' oxides. It orders only 24 of 35 clear pairs of films rightly, and wrongly makes nitride faster than silica in dilute HF, and Ge slower than Si in H₂O₂."], "members": [{"member": "Ge(SiH₃)₂(OH)–SiH₃", "note": "Associative.", "ωB97M-V": 142.2, "PBE0-D3(BJ)": 145.3, "r²SCAN-D4": 140.8, "LC-ωPBE-D3(BJ)": 160.3, "ωB97M-V in C-PCM": 136.0}, {"member": "Ge(GeH₃)(SiH₃)(OH)–SiH₃", "note": "Direct. Its record lists a doubt.", "ωB97M-V": 140.4, "PBE0-D3(BJ)": 145.9, "r²SCAN-D4": 140.9, "LC-ωPBE-D3(BJ)": 162.1, "ωB97M-V in C-PCM": 138.4}, {"member": "Ge(GeH₃)₂(OH)–SiH₃", "note": "Direct.", "ωB97M-V": 141.0, "PBE0-D3(BJ)": 140.6, "r²SCAN-D4": 136.0, "LC-ωPBE-D3(BJ)": 155.8, "ωB97M-V in C-PCM": 136.6}], "agreement": {"margin": 4.0, "all methods": {"on_each_member's_sign": {"agree": 3, "disagree": 0}, "on_each_pair's_order": {"agree": 0, "disagree": 0, "too_close_to_tell": 3}}, "PBE0-D3(BJ) against ωB97M-V": {"on_each_member's_sign": {"agree": 3, "disagree": 0}, "on_each_pair's_order": {"agree": 0, "disagree": 0, "too_close_to_tell": 3}, "mean_difference": 2.73, "mean_absolute_difference_as_percent_of_the_mean_size": 2.1, "mean_absolute_difference_in_changes_between_members_as_percent_of_their_mean_size": null}, "r²SCAN-D4 against ωB97M-V": {"on_each_member's_sign": {"agree": 3, "disagree": 0}, "on_each_pair's_order": {"agree": 0, "disagree": 0, "too_close_to_tell": 3}, "mean_difference": -1.97, "mean_absolute_difference_as_percent_of_the_mean_size": 1.6, "mean_absolute_difference_in_changes_between_members_as_percent_of_their_mean_size": null}, "LC-ωPBE-D3(BJ) against ωB97M-V": {"on_each_member's_sign": {"agree": 3, "disagree": 0}, "on_each_pair's_order": {"agree": 0, "disagree": 0, "too_close_to_tell": 3}, "mean_difference": 18.2, "mean_absolute_difference_as_percent_of_the_mean_size": 12.9, "mean_absolute_difference_in_changes_between_members_as_percent_of_their_mean_size": null}, "ωB97M-V in C-PCM against ωB97M-V": {"on_each_member's_sign": {"agree": 3, "disagree": 0}, "on_each_pair's_order": {"agree": 0, "disagree": 0, "too_close_to_tell": 3}, "mean_difference": -4.2, "mean_absolute_difference_as_percent_of_the_mean_size": 3.0, "mean_absolute_difference_in_changes_between_members_as_percent_of_their_mean_size": null}}}, {"quantity": "the path's highest free energy above the separate reactants at 25 °C, in kJ/mol", "methods_and_checks": ["Each cluster is a free molecule, whose name gives the bond that breaks after a dash, or as atoms 1 and 2 of its SMILES, and one step's rate isn't a film's etch rate. The functionals' values are def2-TZVPD single points by PySCF 2.15.1, in SMD water unless another continuum is named, on B3LYP-D4's structures, which a learned potential proposed, and with B3LYP-D4's vibrations. Any CCSD(T) is Psi4 1.11's DLPNO, with MP2's correction to the basis limit and ωB97M-V's solvation. The separate reactants are the cluster alone, and the etchant with its waters, each at 1 mol/L but for water, which is pure. Every method's barrier is along the path whose top is the lowest found by ωB97M-V, though it may start from a minimum beside that path, and every method's highest free energy is on that same path, which needn't be the lowest by the other methods. These calculations missed their check against measurements. ωB97M-V's barriers are 13 kJ/mol (17%) off on average for molecules in water, and order 49 of 53 clearly different pairs rightly, but its differences are about as far off as the measured ones are large. Against films' etch rates it's 27 kJ/mol (30%) off for Si, Ge and their compounds, and 44 (54%) too low for metals' oxides. It orders only 24 of 35 clear pairs of films rightly, and wrongly makes nitride faster than silica in dilute HF, and Ge slower than Si in H₂O₂."], "members": [{"member": "Ge(SiH₃)₂(OH)–SiH₃", "ωB97M-V": 142.2, "PBE0-D3(BJ)": 145.3, "r²SCAN-D4": 140.8, "LC-ωPBE-D3(BJ)": 160.3, "ωB97M-V in C-PCM": 136.0}, {"member": "Ge(GeH₃)(SiH₃)(OH)–SiH₃", "ωB97M-V": 140.4, "PBE0-D3(BJ)": 145.9, "r²SCAN-D4": 140.9, "LC-ωPBE-D3(BJ)": 162.1, "ωB97M-V in C-PCM": 138.4}, {"member": "Ge(GeH₃)₂(OH)–SiH₃", "ωB97M-V": 141.0, "PBE0-D3(BJ)": 140.6, "r²SCAN-D4": 136.0, "LC-ωPBE-D3(BJ)": 155.8, "ωB97M-V in C-PCM": 136.6}], "agreement": {"margin": 4.0, "all methods": {"on_each_member's_sign": {"agree": 3, "disagree": 0}, "on_each_pair's_order": {"agree": 0, "disagree": 0, "too_close_to_tell": 3}}, "PBE0-D3(BJ) against ωB97M-V": {"on_each_member's_sign": {"agree": 3, "disagree": 0}, "on_each_pair's_order": {"agree": 0, "disagree": 0, "too_close_to_tell": 3}, "mean_difference": 2.73, "mean_absolute_difference_as_percent_of_the_mean_size": 2.1, "mean_absolute_difference_in_changes_between_members_as_percent_of_their_mean_size": null}, "r²SCAN-D4 against ωB97M-V": {"on_each_member's_sign": {"agree": 3, "disagree": 0}, "on_each_pair's_order": {"agree": 0, "disagree": 0, "too_close_to_tell": 3}, "mean_difference": -1.97, "mean_absolute_difference_as_percent_of_the_mean_size": 1.6, "mean_absolute_difference_in_changes_between_members_as_percent_of_their_mean_size": null}, "LC-ωPBE-D3(BJ) against ωB97M-V": {"on_each_member's_sign": {"agree": 3, "disagree": 0}, "on_each_pair's_order": {"agree": 0, "disagree": 0, "too_close_to_tell": 3}, "mean_difference": 18.2, "mean_absolute_difference_as_percent_of_the_mean_size": 12.9, "mean_absolute_difference_in_changes_between_members_as_percent_of_their_mean_size": null}, "ωB97M-V in C-PCM against ωB97M-V": {"on_each_member's_sign": {"agree": 3, "disagree": 0}, "on_each_pair's_order": {"agree": 0, "disagree": 0, "too_close_to_tell": 3}, "mean_difference": -4.2, "mean_absolute_difference_as_percent_of_the_mean_size": 3.0, "mean_absolute_difference_in_changes_between_members_as_percent_of_their_mean_size": null}}}]}